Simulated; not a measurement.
{"series": "Diffusion of Zr in place of Ni, with one Ni vacancy, along grain boundaries of NiSi (MnP type)", "what_changes": "the boundary", "about": "These values are gathered from the members' own records, and the series may have further members that aren't given here. A pair of members is compared in the methods that have both. The methods disagree on it if two put it in opposite orders, each by more than any stated margin, and it's otherwise too close to tell if one is within that margin. Signs are counted likewise. A percentage is null where the mean size is within the margin. Agreement between methods doesn't show that they're right.", "quantities": [{"quantity": "migration barrier in the easiest direction, in eV"}, {"quantity": "segregation energy of the lowest state, in eV (negative where it's bound)", "methods_and_checks": ["r²SCAN forms and saddles in the DFT code, from a learned potential's search, with the other methods as single points on those structures, scaled to their own lattices. They're at 0 K, with one defect in a small periodic cell. Each migration barrier counts from the lowest state in its own cell, so a boundary that binds the mover can have a higher one than the crystal and still carry more. A migration barrier leaves out the cost of forming the defect. Antisites weren't sought beside a guest, while one of the host's own defects stands for any small group that was found with that atom less or more. Too few measurements could be compared to pass or fail our migration barriers in conducting compounds. The mean error of r²SCAN was 1.56 eV for 3 loosely measured activation energies of guests in films of TiN (205% of their size, with all of ours too high). Such measurements disagree widely, and a film may have open gaps between its grains. "], "members": [{"member": "(011) twin boundary", "note": "In the perfect crystal its lowest form is Si on Ni and an empty site of Ni, which in r²SCAN is 0.54 eV under the lowest listed one with no antisite. For Zr in place of Ni, with one Ni vacancy, at the boundary: in this narrow cell it can travel through its periodic image, by a closed row of displaced atoms or by leaving a part of itself behind, which is no lone defect's route. Such forms, and the hops whose proposed paths do so, were set aside. For Zr in place of Ni, with one Ni vacancy, at the boundary: its route along [100] passes a form with an atom on another element's site, and such routes weren't sought systematically. For Zr in place of Ni, with one Ni vacancy, in the perfect crystal: its lowest form has an atom on another element's site, and might come apart. Such forms weren't sought systematically, so other cells may have one that was missed. In r²SCAN, at the relaxations' settings, it lies 0.16 eV under the lowest relaxed form with none, from which its barriers would be that much lower. The relaxed hops of its routes don't pass that form, so its barriers assume equilibrium between the forms, and leaving it may take more.", "r²SCAN": -0.85, "PBEsol": -0.88, "RPBE": -0.75}, {"member": "(101) twin boundary", "note": "In the perfect crystal its lowest form is Si on Ni and an empty site of Ni, which in r²SCAN is 0.54 eV under the lowest listed one with no antisite. For Zr in place of Ni, with one Ni vacancy, at the boundary: its route along [010] passes a form with an atom on another element's site, and such routes weren't sought systematically. For Zr in place of Ni, with one Ni vacancy, in the perfect crystal: its lowest form has an atom on another element's site, and might come apart. Such forms weren't sought systematically, so other cells may have one that was missed. In r²SCAN, at the relaxations' settings, it lies 0.16 eV under the lowest relaxed form with none, from which its barriers would be that much lower. The relaxed hops of its routes don't pass that form, so its barriers assume equilibrium between the forms, and leaving it may take more. At the boundary a lone Ni vacancy's lowest route passes through antisites in r²SCAN. Those weren't sought systematically beside the guest, so the guest's barrier may be too high, and its values don't compare with that vacancy's.", "r²SCAN": -2.56, "PBEsol": -2.45, "RPBE": -2.18}, {"member": "(110) twin boundary", "note": "In the perfect crystal its lowest form is Si on Ni and an empty site of Ni, which in r²SCAN is 0.54 eV under the lowest listed one with no antisite. For Zr in place of Ni, with one Ni vacancy, at the boundary: in this narrow cell it can travel through its periodic image, by a closed row of displaced atoms or by leaving a part of itself behind, which is no lone defect's route. Such forms, and the hops whose proposed paths do so, were set aside. For Zr in place of Ni, with one Ni vacancy, at the boundary: its route along [001] passes a form with an atom on another element's site, and such routes weren't sought systematically. For Zr in place of Ni, with one Ni vacancy, in the perfect crystal: its lowest form has an atom on another element's site, and might come apart. Such forms weren't sought systematically, so other cells may have one that was missed. In r²SCAN, at the relaxations' settings, it lies 0.16 eV under the lowest relaxed form with none, from which its barriers would be that much lower. The relaxed hops of its routes don't pass that form, so its barriers assume equilibrium between the forms, and leaving it may take more.", "r²SCAN": -1.36, "PBEsol": -1.27, "RPBE": -1.25}], "agreement": {"margin": 0.05, "all methods": {"on_each_member's_sign": {"agree": 3, "disagree": 0}, "on_each_pair's_order": {"agree": 3, "disagree": 0}}, "PBEsol against r²SCAN": {"on_each_member's_sign": {"agree": 3, "disagree": 0}, "on_each_pair's_order": {"agree": 3, "disagree": 0}, "mean_difference": 0.0567, "mean_absolute_difference_as_percent_of_the_mean_size": 4.8, "mean_absolute_difference_in_changes_between_members_as_percent_of_their_mean_size": 8.2}, "RPBE against r²SCAN": {"on_each_member's_sign": {"agree": 3, "disagree": 0}, "on_each_pair's_order": {"agree": 3, "disagree": 0}, "mean_difference": 0.197, "mean_absolute_difference_as_percent_of_the_mean_size": 12.4, "mean_absolute_difference_in_changes_between_members_as_percent_of_their_mean_size": 16.4}}}, {"quantity": "migration barrier in the easiest direction less the perfect crystal's, in eV"}, {"quantity": "activation energy of that mover's dilute flux in the easiest direction less the perfect crystal's, in eV (with the segregation energy counted)"}]}